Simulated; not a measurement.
{"formula": "Y10Si3Sb3", "space_group": "P-62m", "property": "orbital make-up of the electronic states", "method": {"name": "r²SCAN, with Löwdin's projections of the states", "program": "our DFT code", "known_error": "In our tests on 61 crystals, our DFT code and VASP agreed within 0.05 eV on a centre and 1 point on a share nine times in ten, but another choice of orbitals often changes a share by 10 to 60% of itself, and typically moves a centre by 0.1 eV, or by 0.3 for an early metal's d and 0.7 for a metal's p."}, "notes": ["Our DFT code projects the states on free atoms' orbitals, made orthogonal by Löwdin's method, and our own script averages over energy, so counts and shares are approximate.", "A shell's centre is the mean energy of the middle 80% of its filled states, over all its element's atoms, and its marks are the means around their 10% and 90% points. Its count includes its share of the bonds, so a formally empty shell has one too.", "Energies are from the Fermi level, and states are counted down to −17 eV. A shell may have gaps between its marks, so its centre is a mean and needn't be a level. Weight in a distant band can pull a mark far out, and the centre too.", "Densities of states are of both spins, and are converged to about 5%, except beside narrow peaks and in dips. Those at the Fermi level are averaged over about 0.1 eV, so beside a steep edge they take in its tail.", "The rest of the states lies in shells that aren't named, such as most elements' outer s, or in no orbital, as between the atoms. Most metals' empty p shells aren't projected on, so their neighbours' counts and shares take in part of that weight.", "The d shell of Y is wide enough to take in part of the neighbours' states, so its weight in the filled states and at the Fermi level can be too high.", "These states are calculated without spin–orbit coupling, which would split Sb 5p."], "structure": {"cell": {"a": 8.709, "c": 6.39}, "sites": [["Y", "3f", 0.2453, 0, 0], ["Y", "3g", 0.7564, 0, 0.5], ["Y", "4h", "1/3", "2/3", 0.24], ["Si", "3f", 0.6118, 0, 0], ["Sb", "3g", 0.3941, 0, 0.5]], "relaxed_in": "r²SCAN", "starting_structure": "a guess, made by putting other elements into another crystal's structure, and relaxing or resizing it with learned potentials"}, "values": {"filled_shells": {"Y 4d": {"electrons_per_atom": 2.1, "centre_eV": -1.95, "lower_mark_eV": null, "upper_mark_eV": -0.3}, "Si 3p": {"electrons_per_atom": 3.2, "centre_eV": -2.15, "lower_mark_eV": -3.9, "upper_mark_eV": -1.3}, "Sb 5s": {"electrons_per_atom": 1.4, "centre_eV": -10.13, "lower_mark_eV": -10.5, "upper_mark_eV": -8.7}, "Sb 5p": {"electrons_per_atom": 3.7, "centre_eV": -3.34, "lower_mark_eV": -4.4, "upper_mark_eV": -1.9}}, "states_at_the_fermi_level_per_eV_per_atom": 0.62, "mean_states_per_eV_per_atom_in_ranges_from_the_fermi_level": {"−1.5 to 0 eV": 0.48, "−0.3 to 0 eV": 0.56, "0 to 0.3 eV": 0.78, "0 to 1.5 eV": 0.78}, "shares_at_the_fermi_level_percent": {"Y 4d": 89, "Si 3p": 3, "Sb 5p": 2, "the rest": 7}, "states_at_the_fermi_level_per_eV_per_atom_of_its_element": {"Y 4d": 0.87, "Si 3p": 0.083, "Sb 5s": 0.006, "Sb 5p": 0.064}}, "ground_state": {"method": "r²SCAN", "program": "our DFT code", "energy_above_hull_meV_per_atom": 33, "magnetic_order": "none"}, "notes_on_the_results": {"notes": ["Part of Y 4d lies far down, among the s bands, which pull its lower mark down to −6.1 eV, so that isn't given as a value.", "Within 1.5 eV of the Fermi level the density of states, per eV and atom and averaged over about 0.1 eV, is highest (1.34) at the lower end of that range. Within 1.5 eV of the Fermi level it is lowest (0.071) at −1.10 eV."]}, "run_times": {"this_property": ["Our DFT code, r²SCAN single point with density of states (16 atoms, 150 k-points, 891-point k-mesh for the density of states): 54 s on 16 vCPUs (AMD EPYC)."]}}